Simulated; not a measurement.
{"series": "The 180° wall on (010), with the tetragonal pattern reversed and the polar layers in register, which is locally Pbca, moving so that the threefold oxygens pass through the cations' plane, into the next tetrahedron along c, with Al in place of a cation paired with a vacancy of O, with a charge of +1, at (0, 0, 0) and (0.25, −0.25, −0.25) of the non-polar parent's cell, in a supercell of 168 sites", "what_changes": "the crystal", "about": "These values are gathered from the members' own records, and the series may have further members that aren't given here. A pair of members is compared in the methods that have both. The methods disagree on it if two put it in opposite orders, each by more than any stated margin, and it's otherwise too close to tell if one is within that margin. Signs are counted likewise. A percentage is null where the mean size is within the margin. Agreement between methods doesn't show that they're right.", "quantities": [{"quantity": "the defect's binding energy to the wall, in eV", "methods_and_checks": ["Plane-wave PAW DFT at 0 K in the DFT code. The structures are r²SCAN+rVV10's, and the other methods are single points on those, scaled to their own lattices. No measured binding energy was found. In cells of 1.5 to 2.25 times the area, those of 54 cases in wurtzites changed on average by 7% of their mean size (one more took another form), three in PbTiO₃ by 27% and nine in HfO₂ by 23%."], "members": [{"member": "HfO₂", "r²SCAN+rVV10": -0.004, "r²SCAN": -0.004, "PBEsol": -0.004, "LDA": -0.004, "HSE06": -0.005}, {"member": "Hf₀.₅Zr₀.₅O₂ (ordered, in planes that alternate along c)", "r²SCAN+rVV10": -0.004, "r²SCAN": -0.004, "PBEsol": -0.004, "LDA": -0.005, "HSE06": -0.004}, {"member": "ZrO₂", "note": "Deep in B the defect shifted 1 of the rows beside it by over a third of a reversal. ", "r²SCAN+rVV10": -0.006, "r²SCAN": -0.005, "PBEsol": -0.004, "LDA": -0.006, "HSE06": -0.005}], "agreement": {"margin": 0.02, "all methods": {"on_each_member's_sign": {"agree": 0, "disagree": 0, "too_close_to_tell": 3}, "on_each_pair's_order": {"agree": 0, "disagree": 0, "too_close_to_tell": 3}}, "r²SCAN against r²SCAN+rVV10": {"on_each_member's_sign": {"agree": 0, "disagree": 0, "too_close_to_tell": 3}, "on_each_pair's_order": {"agree": 0, "disagree": 0, "too_close_to_tell": 3}, "mean_difference": 0.000333, "mean_absolute_difference_as_percent_of_the_mean_size": null, "mean_absolute_difference_in_changes_between_members_as_percent_of_their_mean_size": null}, "PBEsol against r²SCAN+rVV10": {"on_each_member's_sign": {"agree": 0, "disagree": 0, "too_close_to_tell": 3}, "on_each_pair's_order": {"agree": 0, "disagree": 0, "too_close_to_tell": 3}, "mean_difference": 0.000667, "mean_absolute_difference_as_percent_of_the_mean_size": null, "mean_absolute_difference_in_changes_between_members_as_percent_of_their_mean_size": null}, "LDA against r²SCAN+rVV10": {"on_each_member's_sign": {"agree": 0, "disagree": 0, "too_close_to_tell": 3}, "on_each_pair's_order": {"agree": 0, "disagree": 0, "too_close_to_tell": 3}, "mean_difference": -0.000333, "mean_absolute_difference_as_percent_of_the_mean_size": null, "mean_absolute_difference_in_changes_between_members_as_percent_of_their_mean_size": null}, "HSE06 against r²SCAN+rVV10": {"on_each_member's_sign": {"agree": 0, "disagree": 0, "too_close_to_tell": 3}, "on_each_pair's_order": {"agree": 0, "disagree": 0, "too_close_to_tell": 3}, "mean_difference": 0.0, "mean_absolute_difference_as_percent_of_the_mean_size": null, "mean_absolute_difference_in_changes_between_members_as_percent_of_their_mean_size": null}}}, {"quantity": "the highest climb to pass the defect, in the harder direction, less the clean wall's barrier, in eV", "methods_and_checks": ["Plane-wave PAW DFT at 0 K in the DFT code. The structures are r²SCAN+rVV10's, and the other methods are single points on those, scaled to their own lattices. These barriers are for a periodic cell, and none has been checked against a measurement. In AlN eight defects' effects on one changed by 100% of their mean size, on average, in a cell of twice the area."], "members": [{"member": "HfO₂", "note": "Band 2 has a well on its way. Between its images the highest climbs, upwards and downwards, are 1.23 and 0.68 eV in r²SCAN+rVV10, while the other values count only its top and its ends. Switching carries one part of the defect along, and a wall that leaves it behind wasn't calculated.", "r²SCAN+rVV10": 0.954, "r²SCAN": 0.928, "PBEsol": 0.885, "LDA": 0.935, "HSE06": 0.947}, {"member": "Hf₀.₅Zr₀.₅O₂ (ordered, in planes that alternate along c)", "note": "Band 2 has a well on its way. Between its images the highest climbs, upwards and downwards, are 1.17 and 0.54 eV in r²SCAN+rVV10, while the other values count only its top and its ends. Switching carries one part of the defect along, and a wall that leaves it behind wasn't calculated.", "r²SCAN+rVV10": 0.925, "r²SCAN": 0.888, "PBEsol": 0.87, "LDA": 0.925, "HSE06": 0.911}, {"member": "ZrO₂", "note": "Deep in B the defect shifted 1 of the rows beside it by over a third of a reversal. Band 3 has more humps than its images resolve, so a lower form or path may have been missed. Band 2 has a well on its way. Between its images the highest climbs, upwards and downwards, are 1.15 and 0.48 eV in r²SCAN+rVV10, while the other values count only its top and its ends. Switching carries one part of the defect along, and a wall that leaves it behind wasn't calculated.", "r²SCAN+rVV10": 0.935, "r²SCAN": 0.911, "PBEsol": 0.872, "LDA": 0.925, "HSE06": 0.927}], "agreement": {"margin": 0.02, "all methods": {"on_each_member's_sign": {"agree": 3, "disagree": 0}, "on_each_pair's_order": {"agree": 0, "disagree": 0, "too_close_to_tell": 3}}, "r²SCAN against r²SCAN+rVV10": {"on_each_member's_sign": {"agree": 3, "disagree": 0}, "on_each_pair's_order": {"agree": 1, "disagree": 0, "too_close_to_tell": 2}, "mean_difference": -0.029, "mean_absolute_difference_as_percent_of_the_mean_size": 3.1, "mean_absolute_difference_in_changes_between_members_as_percent_of_their_mean_size": null}, "PBEsol against r²SCAN+rVV10": {"on_each_member's_sign": {"agree": 3, "disagree": 0}, "on_each_pair's_order": {"agree": 0, "disagree": 0, "too_close_to_tell": 3}, "mean_difference": -0.0623, "mean_absolute_difference_as_percent_of_the_mean_size": 6.6, "mean_absolute_difference_in_changes_between_members_as_percent_of_their_mean_size": null}, "LDA against r²SCAN+rVV10": {"on_each_member's_sign": {"agree": 3, "disagree": 0}, "on_each_pair's_order": {"agree": 0, "disagree": 0, "too_close_to_tell": 3}, "mean_difference": -0.00967, "mean_absolute_difference_as_percent_of_the_mean_size": 1.0, "mean_absolute_difference_in_changes_between_members_as_percent_of_their_mean_size": null}, "HSE06 against r²SCAN+rVV10": {"on_each_member's_sign": {"agree": 3, "disagree": 0}, "on_each_pair's_order": {"agree": 1, "disagree": 0, "too_close_to_tell": 2}, "mean_difference": -0.00967, "mean_absolute_difference_as_percent_of_the_mean_size": 1.0, "mean_absolute_difference_in_changes_between_members_as_percent_of_their_mean_size": null}}}]}